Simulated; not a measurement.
{"formula": "SrNbH5", "space_group": "Pnnm", "property": "band gap", "method": {"name": "HSE06, without phonons or spin–orbit coupling, but for the values that name the coupling", "program": "dft", "known_error": "In our tests on 27 semiconductors to which it gave under 1 eV, HSE06 missed the measured gap by 0.2 eV on average."}, "notes": ["HSE06's band edges were sought on its k-mesh, at points where the ground state's bands lie at or near their edges, and where its own levels pointed to a narrower gap. So a place that symmetry doesn't fix is usually taken from those bands, and is only rough.", "The change that spin–orbit coupling makes to the gap is from HSE06 made self-consistent with it.", "Coordinates of k are in the reciprocal axes of the conventional cell.", "The remaining notes are on the crystal's structure and ground state.", "The crystal's relaxation began in space group Pmn2_1 with 28 atoms in the primitive cell, and ended within 0.03 Å of the higher symmetry of space group Pnnm."], "values": {"band_gap_eV": 0.33, "gap_type": "indirect", "valence_top_at": "near k = (0.13, 0.5, 0.5)", "conduction_bottom_at": "near k = (0, 0, 0.19)", "least_direct_gap_eV": 0.45, "least_direct_gap_at": "near k = (0, 0, 0.19)", "band_gap_with_spin_orbit_eV": 0.32, "least_direct_gap_with_spin_orbit_eV": 0.45}, "structure": {"cell": {"a": 4.739, "b": 12.401, "c": 5.301}, "sites": [["Sr", "4g", 0.2425, 0.1515, 0], ["Nb", "4g", 0.2385, 0.4453, 0], ["H", "4e", 0, 0, 0.2493], ["H", "4f", 0, 0.5, 0.2736], ["H", "4g", 0.1648, 0.6021, 0], ["H", "8h", 0.241, 0.8285, 0.2686]], "relaxed_in": "r²SCAN", "starting_structure": "a guess, made by putting other elements into another crystal's structure, and relaxing or resizing it with learned potentials"}, "ground_state": {"method": "r²SCAN", "program": "dft", "energy_above_hull_meV_per_atom": 0, "band_gap_eV": 0.16, "magnetic_order": "none"}, "run_times": {"this_property": ["HSE06 single point with band energies, 10 runs (28 atoms): from 31 s (64 k-points, bands at 7 k-points) to 92 s (64 k-points, bands at 6 k-points) on 16 vCPUs, summing to 8.2 min.", "HSE06 single point, 2 runs (28 atoms): 11 s (18 k-points) and 67 s (64 k-points) on 16 vCPUs.", "r²SCAN+SOC single point with band energies (28 atoms, 40 k-points, with a search for the band edges over many further k-points): 12 s on 16 vCPUs (AMD EPYC).", "HSE06+SOC single point with band energies, 4 runs (28 atoms, 18 k-points): from 2.3 min (bands at 5 k-points) to 7.0 min (bands at 7 k-points) on 16 vCPUs (Intel Xeon), summing to 21 min.", "Together these used 8.3 vCPU-hours."]}}